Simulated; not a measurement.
{"series": "Ideal strengths of fluorite-type NiSi2", "what_changes": "the load", "about": "These values are gathered from the members' own records, and the series may have further members that aren't given here. A pair of members is compared in the methods that have both. The methods disagree on it if two put it in opposite orders, each by more than any stated margin, and it's otherwise too close to tell if one is within that margin. Signs are counted likewise. A percentage is null where the mean size is within the margin. Agreement between methods doesn't show that they're right.", "quantities": [{"quantity": "the peak stress, in GPa", "methods_and_checks": [{"for": ["tension along [1 0 0]", "tension along [1 1 0]", "tension along [1 1 1]"], "about": "The ideal strength is the first peak of the true stress against the engineering strain, along a path that keeps the cell's periodicity and the symmetry that the load leaves. It is an upper bound for a crystal with no defects, and real ones usually fail far below it. Each functional followed its own path in VASP 6.6.1 (a patched build). On the cases calculated so far, the main method missed its check against published measurements, most of them taken from abstracts or at second hand: the limit in tension should be at least the strength of the best whiskers, nanowires and sheets, and was 2.4 times that at the median of 31 axes. But it was over 10% below in 5, mostly fcc metals along [1 1 0], whose measurements are themselves doubtful. Over all, the order was right in 84% of the pairs whose measurements differ by over 30%."}, {"for": ["shear on (0 0 1) along [1 0 0]", "shear on (0 0 1) along [1 1 0]", "shear on (1 1 1) along [1 1 -2]"], "about": "The ideal strength is the first peak of the true stress against the engineering strain, along a path that keeps the cell's periodicity and the symmetry that the load leaves. It is an upper bound for a crystal with no defects, and real ones usually fail far below it. Each functional followed its own path in VASP 6.6.1 (a patched build). On the cases calculated so far, the main method missed its check against published measurements, most of them taken from abstracts or at second hand: a crystal's lowest limit in shear differed from the stress at an indenter's first pop-in by 38% (1.9 GPa) at the median of 22 crystals, and was the higher in 12, and the order was right in 83% of the pairs whose measurements differ by over 30%."}], "members": [{"member": "tension along [1 0 0]", "note": "In r²SCAN the path becomes unstable at about 37.7% strain and 26.7 GPa, which is 82% of its highest stress, by a long elastic wave that runs along about (1, 0, 0) in x, y and z and moves the atoms along (0, 0, 1). Beyond that the crystal would leave this path. It may fail there, or turn into a less symmetric form that carries more, which wasn't followed.", "r2SCAN": 32.4, "PBEsol": 32.3, "RPBE": 26.6}, {"member": "tension along [1 1 0]", "note": "In r²SCAN the path becomes unstable at about 16.1% strain and 19.8 GPa, which is 85% of its highest stress, by a soft phonon at Γ. Beyond that the crystal would leave this path. It may fail there, or turn into a less symmetric form that carries more, which wasn't followed.", "r2SCAN": 23.2, "PBEsol": 21.9, "RPBE": 18.4}, {"member": "tension along [1 1 1]", "note": "In r²SCAN the path becomes unstable at about 27.2% strain and 26.5 GPa, which is 99% of its highest stress, by a soft phonon at q = (1, 0, 0). Beyond that the crystal would leave this path. It may fail there, or turn into a less symmetric form that carries more, which wasn't followed.", "r2SCAN": 26.9, "PBEsol": 25.2, "RPBE": 21.9}, {"member": "shear on (0 0 1) along [1 0 0]", "r2SCAN": 11.2, "PBEsol": 9.51, "RPBE": 8.3}, {"member": "shear on (0 0 1) along [1 1 0]", "note": "In r²SCAN the path becomes unstable at about 31.2% strain and 19.0 GPa, which is 90% of its highest stress, by a long elastic wave that runs along about (-0.5, 0, 0.9) in x, y and z and moves the atoms along (0, 1, 0). Beyond that the crystal would leave this path. It may fail there, or turn into a less symmetric form that carries more, which wasn't followed.", "r2SCAN": 21.1, "PBEsol": 17.4, "RPBE": 16.3}, {"member": "shear on (1 1 1) along [1 1 -2]", "r2SCAN": 13.8, "PBEsol": 14.1, "RPBE": 10.9}], "agreement": {"margin": 0.2, "all methods": {"on_each_member's_sign": {"agree": 6, "disagree": 0}, "on_each_pair's_order": {"agree": 15, "disagree": 0}}, "PBEsol against r2SCAN": {"on_each_member's_sign": {"agree": 6, "disagree": 0}, "on_each_pair's_order": {"agree": 15, "disagree": 0}, "mean_difference": -1.37, "mean_absolute_difference_as_percent_of_the_mean_size": 6.8, "mean_absolute_difference_in_changes_between_members_as_percent_of_their_mean_size": 17.1}, "RPBE against r2SCAN": {"on_each_member's_sign": {"agree": 6, "disagree": 0}, "on_each_pair's_order": {"agree": 15, "disagree": 0}, "mean_difference": -4.37, "mean_absolute_difference_as_percent_of_the_mean_size": 20.4, "mean_absolute_difference_in_changes_between_members_as_percent_of_their_mean_size": 14.1}}}, {"quantity": "the strain at the peak, in per cent", "methods_and_checks": [{"for": ["tension along [1 0 0]", "tension along [1 1 0]", "tension along [1 1 1]"], "about": "The ideal strength is the first peak of the true stress against the engineering strain, along a path that keeps the cell's periodicity and the symmetry that the load leaves. It is an upper bound for a crystal with no defects, and real ones usually fail far below it. Each functional followed its own path in VASP 6.6.1 (a patched build). On the cases calculated so far, the main method missed its check against published measurements, most of them taken from abstracts or at second hand: the limit in tension should be at least the strength of the best whiskers, nanowires and sheets, and was 2.4 times that at the median of 31 axes. But it was over 10% below in 5, mostly fcc metals along [1 1 0], whose measurements are themselves doubtful. Over all, the order was right in 84% of the pairs whose measurements differ by over 30%."}, {"for": ["shear on (0 0 1) along [1 0 0]", "shear on (0 0 1) along [1 1 0]", "shear on (1 1 1) along [1 1 -2]"], "about": "The ideal strength is the first peak of the true stress against the engineering strain, along a path that keeps the cell's periodicity and the symmetry that the load leaves. It is an upper bound for a crystal with no defects, and real ones usually fail far below it. Each functional followed its own path in VASP 6.6.1 (a patched build). On the cases calculated so far, the main method missed its check against published measurements, most of them taken from abstracts or at second hand: a crystal's lowest limit in shear differed from the stress at an indenter's first pop-in by 38% (1.9 GPa) at the median of 22 crystals, and was the higher in 12, and the order was right in 83% of the pairs whose measurements differ by over 30%."}], "members": [{"member": "tension along [1 0 0]", "note": "In r²SCAN the path becomes unstable at about 37.7% strain and 26.7 GPa, which is 82% of its highest stress, by a long elastic wave that runs along about (1, 0, 0) in x, y and z and moves the atoms along (0, 0, 1). Beyond that the crystal would leave this path. It may fail there, or turn into a less symmetric form that carries more, which wasn't followed.", "r2SCAN": 62.5, "PBEsol": 62.5, "RPBE": 62.5}, {"member": "tension along [1 1 0]", "note": "In r²SCAN the path becomes unstable at about 16.1% strain and 19.8 GPa, which is 85% of its highest stress, by a soft phonon at Γ. Beyond that the crystal would leave this path. It may fail there, or turn into a less symmetric form that carries more, which wasn't followed.", "r2SCAN": 22.5, "PBEsol": 22.5, "RPBE": 22.5}, {"member": "tension along [1 1 1]", "note": "In r²SCAN the path becomes unstable at about 27.2% strain and 26.5 GPa, which is 99% of its highest stress, by a soft phonon at q = (1, 0, 0). Beyond that the crystal would leave this path. It may fail there, or turn into a less symmetric form that carries more, which wasn't followed.", "r2SCAN": 30.0, "PBEsol": 26.2, "RPBE": 28.6}, {"member": "shear on (0 0 1) along [1 0 0]", "r2SCAN": 24.5, "PBEsol": 24.5, "RPBE": 24.5}, {"member": "shear on (0 0 1) along [1 1 0]", "note": "In r²SCAN the path becomes unstable at about 31.2% strain and 19.0 GPa, which is 90% of its highest stress, by a long elastic wave that runs along about (-0.5, 0, 0.9) in x, y and z and moves the atoms along (0, 1, 0). Beyond that the crystal would leave this path. It may fail there, or turn into a less symmetric form that carries more, which wasn't followed.", "r2SCAN": 39.4, "PBEsol": 31.5, "RPBE": 35.9}, {"member": "shear on (1 1 1) along [1 1 -2]", "r2SCAN": 23.8, "PBEsol": 25.6, "RPBE": 24.5}], "agreement": {"margin": 2.0, "all methods": {"on_each_member's_sign": {"agree": 6, "disagree": 0}, "on_each_pair's_order": {"agree": 10, "disagree": 0, "too_close_to_tell": 5}}, "PBEsol against r2SCAN": {"on_each_member's_sign": {"agree": 6, "disagree": 0}, "on_each_pair's_order": {"agree": 10, "disagree": 0, "too_close_to_tell": 5}, "mean_difference": -1.65, "mean_absolute_difference_as_percent_of_the_mean_size": 6.7, "mean_absolute_difference_in_changes_between_members_as_percent_of_their_mean_size": 23.7}, "RPBE against r2SCAN": {"on_each_member's_sign": {"agree": 6, "disagree": 0}, "on_each_pair's_order": {"agree": 12, "disagree": 0, "too_close_to_tell": 3}, "mean_difference": -0.7, "mean_absolute_difference_as_percent_of_the_mean_size": 2.8, "mean_absolute_difference_in_changes_between_members_as_percent_of_their_mean_size": 10.0}}}]}